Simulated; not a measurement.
{"material": "amorphous Al₄₉Y₄₂Si₉ oxide", "family": "silicate, aluminate and oxynitride glasses", "design": {"Al": 49, "Mg": 0, "Sr": 0, "La": 0, "Y": 42, "Sc": 0, "Ta": 0, "Ti": 0, "nitrogen": 0}, "nominal_atomic_percent": {"Al": 19.25, "Y": 16.5, "Si": 3.54, "O": 60.71}, "method": "One small cell of this glass, which a learned potential quenched from the melt. r²SCAN in the DFT code relaxed the atoms without spin, in a cell whose volume the potential had set, and HSE06 was run on the result. A gap lies between a cell's highest filled and lowest empty levels at Γ, so tail and defect states count. The formation energy is from the elements' crystals and O₂ and N₂ molecules, with no correction. The quench is many orders of magnitude faster than any real melt's, and the glass has no hydrogen or pores, so a deposited film may be denser or lighter. This composition may crystallise or unmix when it is really melted.", "check_against_measurements": "None of these values has been checked against measurements.", "atoms_in_the_cell": {"Al": 15, "O": 48, "Si": 3, "Y": 13}, "shows_crystalline_order": false, "formation_energy_ev_per_atom": -3.397, "r2scan_gap_ev": 4.429, "hse06_gap_ev": 5.431, "relaxation": {"converged": true, "steps": 6, "energy_change_ev": -0.077, "largest_force_left_ev_per_angstrom": 0.035}, "structure_from_the_learned_potential": {"cubic_cell_side_angstrom": 10.062, "positions_angstrom": {"Al": [[8.103, 7.307, 2.88], [8.491, 4.767, 6.881], [5.33, 6.98, 8.323], [6.729, 2.38, 2.403], [2.059, 1.672, 7.113], [7.966, 1.56, 7.405], [6.107, 9.455, 1.283], [3.899, 3.459, 2.135], [5.625, 9.951, 8.47], [3.995, 8.587, 3.327], [0.263, 1.405, 9.526], [4.803, 6.242, 5.271], [2.949, 1.319, 4.174], [7.231, 4.47, 4.352], [3.97, 9.125, 6.315]], "O": [[8.583, 0.557, 6.066], [3.042, 5.73, 5.313], [8.769, 5.09, 9.696], [2.956, 0.057, 2.922], [9.946, 8.078, 8.26], [3.514, 5.134, 1.569], [5.84, 4.841, 5.455], [9.066, 1.073, 3.657], [3.804, 2.791, 3.77], [3.716, 6.423, 8.786], [6.426, 8.403, 8.671], [3.127, 2.531, 0.866], [0.493, 1.986, 6.3], [6.227, 5.96, 9.601], [7.594, 3.316, 7.43], [7.928, 8.307, 4.319], [0.103, 4.563, 7.524], [6.23, 0.97, 7.17], [6.423, 0.637, 2.471], [0.559, 3.179, 9.807], [8.011, 6.41, 7.218], [0.935, 4.499, 3.049], [3.193, 0.894, 5.942], [7.229, 8.042, 1.442], [1.288, 5.669, 9.678], [8.09, 2.815, 1.411], [5.038, 7.406, 6.578], [4.799, 9.434, 4.736], [0.63, 0.861, 1.11], [4.639, 8.541, 1.651], [1.947, 8.445, 0.747], [2.801, 3.282, 7.159], [1.715, 0.865, 8.646], [3.98, 9.432, 8.085], [7.301, 5.709, 3.038], [9.744, 7.415, 2.258], [5.1, 3.491, 8.564], [5.482, 0.487, 0.03], [0.605, 6.517, 5.374], [1.243, 1.843, 4.055], [2.474, 8.153, 6.275], [4.84, 6.992, 3.698], [2.311, 7.691, 3.616], [6.821, 2.736, 4.125], [8.787, 4.453, 5.182], [8.718, 1.24, 8.912], [5.626, 3.584, 1.669], [0.547, 9.514, 4.96]], "Si": [[10.005, 0.977, 5.046], [2.09, 7.061, 5.138], [0.148, 4.615, 9.154]], "Y": [[3.136, 0.354, 0.557], [1.539, 6.22, 1.866], [9.232, 8.017, 6.16], [6.94, 3.731, 9.717], [6.959, 0.219, 4.54], [5.46, 6.254, 1.703], [3.229, 4.228, 9.28], [8.202, 7.258, 9.362], [0.019, 2.686, 2.241], [1.068, 4.199, 5.308], [5.045, 2.987, 6.512], [0.736, 9.337, 2.658], [2.011, 7.865, 8.708]]}}, "structure_relaxed_by_dft": {"cubic_cell_side_angstrom": 10.062, "positions_angstrom": {"Al": [[8.105, 7.313, 2.887], [8.492, 4.773, 6.887], [5.358, 6.952, 8.305], [6.746, 2.378, 2.416], [2.037, 1.678, 7.103], [7.991, 1.555, 7.394], [6.115, 9.452, 1.288], [3.911, 3.457, 2.153], [5.637, 9.938, 8.47], [3.984, 8.594, 3.324], [0.265, 1.388, 9.51], [4.794, 6.255, 5.275], [2.928, 1.328, 4.172], [7.216, 4.475, 4.357], [3.948, 9.138, 6.316]], "O": [[8.591, 0.538, 6.056], [3.023, 5.747, 5.316], [8.786, 5.097, 9.701], [2.944, 0.067, 2.912], [9.942, 8.072, 8.264], [3.519, 5.129, 1.573], [5.823, 4.845, 5.458], [9.054, 1.108, 3.653], [3.807, 2.785, 3.785], [3.747, 6.381, 8.771], [6.435, 8.39, 8.678], [3.145, 2.529, 0.88], [0.464, 2.001, 6.313], [6.241, 5.94, 9.609], [7.623, 3.313, 7.457], [7.912, 8.32, 4.316], [0.112, 4.604, 7.522], [6.243, 0.966, 7.168], [6.432, 0.633, 2.483], [0.562, 3.172, 9.775], [7.988, 6.41, 7.22], [0.937, 4.507, 3.054], [3.169, 0.897, 5.941], [7.229, 8.039, 1.443], [1.302, 5.656, 9.684], [8.093, 2.813, 1.408], [5.033, 7.417, 6.577], [4.776, 9.439, 4.738], [0.646, 0.848, 1.092], [4.636, 8.554, 1.649], [1.958, 8.408, 0.736], [2.801, 3.279, 7.141], [1.732, 0.881, 8.645], [3.991, 9.439, 8.086], [7.293, 5.713, 3.043], [9.743, 7.41, 2.266], [5.103, 3.486, 8.548], [5.5, 0.48, 0.028], [0.579, 6.545, 5.355], [1.23, 1.874, 4.071], [2.456, 8.158, 6.292], [4.836, 7.001, 3.701], [2.311, 7.694, 3.622], [6.805, 2.747, 4.141], [8.779, 4.448, 5.184], [8.729, 1.176, 8.893], [5.635, 3.585, 1.68], [0.549, 9.534, 4.943]], "Si": [[10.002, 0.993, 5.037], [2.076, 7.08, 5.146], [0.157, 4.616, 9.148]], "Y": [[3.142, 0.353, 0.551], [1.551, 6.225, 1.877], [9.231, 8.05, 6.173], [6.947, 3.751, 9.724], [6.937, 0.205, 4.56], [5.461, 6.267, 1.711], [3.241, 4.209, 9.291], [8.223, 7.251, 9.361], [0.025, 2.669, 2.231], [1.061, 4.201, 5.269], [5.024, 2.977, 6.501], [0.72, 9.339, 2.66], [2.01, 7.796, 8.71]]}}, "run_times": ["a learned potential's quench at 7 K/ps in LAMMPS, 4 melts to a run, 4 runs (400 to 402 atoms): 2,863 to 3,077 s each on 4 vCPUs (AMD EPYC).", "a learned potential's quench of 6 small cells in LAMMPS (79 atoms): 157 s on 4 vCPUs (Intel Xeon).", "r²SCAN relaxation, 6 runs (79 to 81 atoms): 23 to 53 s each on 16 vCPUs (AMD EPYC, Intel Xeon).", "r²SCAN single point, 6 runs (79 to 81 atoms): 6 to 10 s each on 16 vCPUs (AMD EPYC, Intel Xeon).", "HSE06 single point, 6 runs (79 to 81 atoms): 14 to 29 s each on 16 vCPUs (AMD EPYC, Intel Xeon)."]}